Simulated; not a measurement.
{"property": "segregation of a dopant, solute or vacancy to a planar fault", "host": "SiC", "host_structure": "6H", "fault": "single Shockley stacking fault (4,2) on (0 0 0 1)", "guest": "Tl on a site of Si, at a charge of −1", "series": ["Guests on sites of Si at the single Shockley stacking fault (4,2) on (0 0 0 1) in 6H-SiC"], "definition": "A segregation energy is that of the cell with the guest at a site, less that with it at the reference, 14.2 Å from the fault's middle. A negative one means that the fault binds the guest. The fault's numbers are Zhdanov's, counted towards the Si face. The cell has a uniform background of opposite charge, and no free carriers. The record is for this charge alone, which needn't be the stable one. The fault is polar: in r²SCAN an electron's potential energy steps by +0 eV across it, as the height rises towards the cation face. So a negative guest lies 0.000 eV higher anywhere above the fault, until free carriers screen the step. Its energies are shifted to count from the crystal on the other side, with the repeated cell's own field taken out. Every method takes r²SCAN's step, so they agree more than they otherwise would. The perfect crystal has three unlike sites, of which two were tried far from the fault, and the reference is the lower, which is hexagonal. Far from the fault the cubic one lies 0.112 eV higher in r²SCAN, and that much of such a site's energy isn't the fault's doing.", "method": "r²SCAN, with plane waves and PAW, in a fixed periodic cell of 288 sites, in which the faults lie 30 Å apart and the guest 10.7 Å from its images. The learned potential PET-MAD, which knows no charge, relaxed 24 starts, with the guest or its neighbours pushed off each site. r²SCAN relaxed every atom, from each ideal site, shaken and without symmetry. The plane waves faded out smoothly about a cutoff of 390 eV, with Gaussian smearing of 0.01 eV, and energies are taken to zero width. The k-mesh was 2×2×1, shifted off Γ. The DFT code's search for lower electronic states ran on each final structure, and included magnetic ones. HSE06 and PBEsol repeated the main sites as single points on r²SCAN's structures, at 390 and 390 eV. The structures were scaled by 1.000 for PBEsol, which brings the pure host to that functional's own volume. There is no spin–orbit coupling, and no vibration or temperature. Neighbours are listed out to 2.30 Å, or to 1.22 times the nearest one's distance if that is more.", "known_errors": "No segregation energy has been checked against a measurement. Wider or longer cells moved ten guests' energies by 0.003 eV (3%) on average, and at most by 0.019. A search with about three times the starts, and harder shakes, changed one of 32 cases drawn at random by over 0.01 eV: an interstitial H, by 0.08. None of those guests had a lone pair.", "segregation_energy_on_the_site_nearest_the_fault's_middle_eV": {"r2SCAN": 0.018, "HSE06": 0.012, "PBEsol": 0.012}, "agreement": "The methods agree on the sign. They span 0.006, or 43% of their mean size.", "lowest_site_near_the_fault": {"height_ang": 1.57, "segregation_energy_eV": {"r2SCAN": -0.044, "HSE06": -0.046, "PBEsol": -0.044}}, "sites": [{"height_ang": -0.95, "segregation_energy_eV": {"r2SCAN": 0.018, "HSE06": 0.012, "PBEsol": 0.012}, "r2SCAN": {"without_the_guest": {"stacking": "cubic", "neighbours_ang": "4 C at 1.886", "bader_charge_e": 2.89}, "neighbours_ang": "3 C at 2.162, 1 C at 2.174", "move_off_the_site_ang": 0.0, "bader_charge_e": 0.8, "gap_on_a_mesh_that_misses_the_band_edges_eV": 2.07}}, {"height_ang": 1.57, "segregation_energy_eV": {"r2SCAN": -0.044, "HSE06": -0.046, "PBEsol": -0.044}, "r2SCAN": {"without_the_guest": {"stacking": "hexagonal", "neighbours_ang": "3 C at 1.886, 1 C at 1.894", "bader_charge_e": 2.89}, "neighbours_ang": "3 C at 2.165, 1 C at 2.174", "move_off_the_site_ang": 0.0, "bader_charge_e": 0.79, "gap_on_a_mesh_that_misses_the_band_edges_eV": 2.08}}, {"height_ang": -3.47, "segregation_energy_eV": {"r2SCAN": 0.065}, "r2SCAN": {"without_the_guest": {"stacking": "cubic", "neighbours_ang": "4 C at 1.886", "bader_charge_e": 2.89}, "neighbours_ang": "3 C at 2.163, 1 C at 2.171", "move_off_the_site_ang": 0.01, "bader_charge_e": 0.79, "gap_on_a_mesh_that_misses_the_band_edges_eV": 2.04}}, {"height_ang": 4.09, "segregation_energy_eV": {"r2SCAN": 0.067}, "r2SCAN": {"without_the_guest": {"stacking": "cubic", "neighbours_ang": "4 C at 1.885", "bader_charge_e": 2.9}, "neighbours_ang": "1 C at 2.162, 3 C at 2.173", "move_off_the_site_ang": 0.04, "bader_charge_e": 0.83, "gap_on_a_mesh_that_misses_the_band_edges_eV": 2.04}}, {"height_ang": -13.54, "segregation_energy_eV": {"r2SCAN": 0.112}, "r2SCAN": {"without_the_guest": {"stacking": "cubic", "neighbours_ang": "4 C at 1.885", "bader_charge_e": 2.9}, "neighbours_ang": "1 C at 2.159, 3 C at 2.174", "move_off_the_site_ang": 0.04, "bader_charge_e": 0.83, "gap_on_a_mesh_that_misses_the_band_edges_eV": 1.85}}, {"height_ang": 14.16, "role": "the reference", "stands_at_eV": 0.0, "r2SCAN": {"without_the_guest": {"stacking": "hexagonal", "neighbours_ang": "3 C at 1.886, 1 C at 1.894", "bader_charge_e": 2.88}, "neighbours_ang": "3 C at 2.165, 1 C at 2.173", "move_off_the_site_ang": 0.0, "bader_charge_e": 0.79, "gap_on_a_mesh_that_misses_the_band_edges_eV": 1.83}}], "clean_fault_r2SCAN": {"energy_mJ_per_m2": 2.3, "expansion_along_the_normal_ang": 0.0, "volume_for_each_site_ang3": 10.33}, "perfect_crystal_r2SCAN": {"space_group": "P6_3mc (186)", "unstrained_cell_to_which_the_indices_refer": {"a_ang": 3.079, "b_ang": 3.079, "c_ang": 15.107, "alpha": 90.0, "beta": 90.0, "gamma": 120.0}, "bulk_modulus_at_fixed_shape_and_sites_GPa": 227, "unstrained_gap_eV": 2.4}, "structures_r2SCAN": {"about": "The atoms are those nearest the guest, in Å from it, with z along the fault's normal.", "cell_ang": [[9.236, -5.332, 0.0], [0.0, 10.664, 0.0], [-1.539, -0.889, 30.214]], "at_a_height_of_-0.95_ang": ["Tl 0.000 0.000 0.000", "C -1.764 -1.018 -0.725", "C 1.764 -1.018 -0.725", "C 0.000 2.037 -0.725", "C 0.000 0.000 2.174", "Si 1.541 2.711 -0.016", "Si 3.118 -0.021 -0.016", "Si -1.577 -2.690 -0.016", "Si 1.577 -2.690 -0.016", "Si -3.118 -0.021 -0.016", "Si -1.542 2.711 -0.016", "Si 1.547 0.893 2.566", "Si -1.576 -0.910 -2.543", "Si 1.575 -0.910 -2.543", "Si 0.000 -1.787 2.566", "Si 0.000 1.819 -2.543", "Si -1.548 0.893 2.566"], "at_the_reference": ["Tl 0.000 0.000 0.000", "C -1.764 -1.018 -0.733", "C 1.764 -1.018 -0.733", "C 0.000 2.037 -0.734", "C 0.000 0.000 2.173", "Si 1.537 2.712 -0.019", "Si 3.117 -0.025 -0.019", "Si -1.581 -2.687 -0.019", "Si 1.581 -2.687 -0.019", "Si -3.118 -0.025 -0.019", "Si -1.537 2.712 -0.019", "Si 0.000 1.787 2.568", "Si -1.547 -0.893 2.568", "Si 1.547 -0.893 2.568", "Si -1.574 -0.909 -2.549", "Si 1.574 -0.909 -2.549", "Si 0.000 1.818 -2.549"]}, "run_times": ["r²SCAN relaxation of the perfect crystal, in the DFT code (12 atoms): 18 s on 8 vCPUs (AMD EPYC).", "r²SCAN relaxation of a fault, with single points of it and of the perfect crystal, in the DFT code, 2 runs (24 to 36 atoms): 71 to 81 s each on 16 vCPUs (AMD EPYC, Intel Xeon 6975P-C).", "a search of a guest's sites and forms on the learned potential PET-MAD (288 atoms): 142 s on 16 vCPUs (Intel Xeon).", "r²SCAN runs of the wide cell without a guest, in the DFT code, 2 runs (288 atoms): 23 to 174 s each on 16 vCPUs (AMD EPYC 9755).", "r²SCAN relaxation and single point of a guest at one site, in the DFT code, 6 runs (288 atoms): 145 to 445 s each on 16 vCPUs (AMD EPYC, AMD EPYC 9755, Intel Xeon).", "HSE06 single points on r²SCAN's structures, in the DFT code (288 atoms): 1,681 s on 32 vCPUs (AMD EPYC 9755).", "PBEsol search for the perfect crystal's volume, in the DFT code (12 atoms): 4 s on 8 vCPUs (AMD EPYC).", "PBEsol single points on r²SCAN's structures, in the DFT code, 3 runs (288 atoms): 105 to 120 s each on 16 vCPUs (Intel Xeon 6975P-C)."]}